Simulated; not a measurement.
{"formula": "CsYP2S7", "space_group": "P2_1/c", "property": "orbital make-up of the electronic states", "method": {"name": "r²SCAN+rVV10, with Löwdin's projections of the states", "program": "our DFT code", "known_error": "In our tests on 61 crystals, our DFT code and VASP agreed within 0.05 eV on a centre and 1 point on a share nine times in ten, but another choice of orbitals often changes a share by 10 to 60% of itself, and typically moves a centre by 0.1 eV, or by 0.3 for an early metal's d and 0.7 for a metal's p."}, "notes": ["Our DFT code projects the states on free atoms' orbitals, made orthogonal by Löwdin's method, and our own script averages over energy, so counts and shares are approximate.", "A shell's centre is the mean energy of the middle 80% of its filled states, over all its element's atoms, and its marks are the means around their 10% and 90% points. Its count includes its share of the bonds, so a formally empty shell has one too.", "Energies are from the valence-band top, and states are counted down to −17 eV. A shell may have gaps between its marks, so its centre is a mean and needn't be a level. Weight in a distant band can pull a mark far out, and the centre too.", "The shares of the highest filled and the lowest empty state are means over any states that are degenerate with them. Those within 0.3 eV can differ, since a flatter band nearby can outweigh that state.", "The rest of the states lies in shells that aren't named, such as most elements' outer s, or in no orbital, as between the atoms. Most metals' empty p shells aren't projected on, so their neighbours' counts and shares take in part of that weight.", "The empty d shell of Cs isn't projected on, so the other atoms' shares take in part of that weight.", "The d shell of Y is wide enough to take in part of the neighbours' states, so its weight in the filled states can be too high.", "These states are calculated without spin–orbit coupling, which would split Cs 5p.", "The remaining notes are on the crystal's structure and ground state.", "The gap in r²SCAN+rVV10 is typically 20 to 30% too narrow, by our tests."], "structure": {"cell": {"a": 10, "b": 12.491, "c": 8.976, "beta": 91}, "sites": [["Cs", "4e", 0.1045, 0.1972, 0.1317], ["Y", "4e", 0.3643, 0.6424, 0.6031], ["P", "4e", 0.239, 0.6072, 0.9731], ["P", "4e", 0.3297, 0.0324, 0.7984], ["S", "4e", 0.1424, 0.5628, 0.7852], ["S", "4e", 0.1524, 0.7094, 0.1146], ["S", "4e", 0.1844, 0.5326, 0.422], ["S", "4e", 0.2673, 0.0472, 0.571], ["S", "4e", 0.3615, 0.1879, 0.8538], ["S", "4e", 0.4149, 0.6766, 0.9176], ["S", "4e", 0.4982, 0.5567, 0.3207]], "relaxed_in": "r²SCAN+rVV10", "starting_structure": "a guess, made by putting other elements into another crystal's structure, and relaxing or resizing it with learned potentials"}, "values": {"filled_shells": {"Cs 5p": {"electrons_per_atom": 6.0, "centre_eV": -7.28, "lower_mark_eV": -7.6, "upper_mark_eV": -6.7}, "Y 4d": {"electrons_per_atom": 1.7, "centre_eV": null, "lower_mark_eV": null, "upper_mark_eV": -0.7}, "P 3p": {"electrons_per_atom": 2.8, "centre_eV": null, "lower_mark_eV": null, "upper_mark_eV": -3.7}, "S 3p": {"electrons_per_atom": 4.6, "centre_eV": -2.15, "lower_mark_eV": -5.8, "upper_mark_eV": -0.4}}, "shares_within_0.3_eV_of_the_valence_band_top_percent": {"S 3p": 94, "Y 4d": 2, "P 3p": 1, "the rest": 3}, "shares_within_0.3_eV_of_the_conduction_band_bottom_percent": {"S 3p": 40, "Y 4d": 18, "P 3p": 6, "the rest": 36}, "shares_of_the_highest_filled_state_percent": {"S 3p": 95, "Y 4d": 2, "P 3p": 1, "the rest": 3}, "shares_of_the_lowest_empty_state_percent": {"S 3p": 38, "Y 4d": 21, "P 3p": 6, "the rest": 35}}, "ground_state": {"method": "r²SCAN+rVV10", "program": "our DFT code", "energy_above_hull_meV_per_atom": 0, "magnetic_order": "none"}, "notes_on_the_results": {"notes": ["Part of Y 4d lies far down, among the s bands, which pull its lower mark down to −11.5 eV, and can pull its centre too, which comes out at −3.02 eV, so neither is given as a value.", "Part of P 3p lies far down, among the s bands, which pull its lower mark down to −12.8 eV, and can pull its centre too, which comes out at −7.44 eV, so neither is given as a value.", "The highest energy at which Cs 5p holds most of the states is −6.88 eV, with no empty range between that and the next filled states."]}, "run_times": {"this_property": ["Our DFT code, r²SCAN+rVV10 single point with density of states (44 atoms, 3×3×3 k-mesh, 210-point k-mesh for the density of states): 3.7 min on 16 vCPUs (Intel Xeon)."]}}